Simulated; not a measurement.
{"material": "Pm-3m TlCl(110) on P-3m1 SrMg₂As₂(0001)", "family": "junctions of semiconductors and insulators", "design": {"substrate": "SrMg2As2", "film": "TlCl", "fit": 1}, "method": "One abrupt interface between two stoichiometric slabs in vacuum, at 0 K, with the film strained to the substrate. Indices are on the axes of each space group's standard setting. Each crystal was relaxed beforehand in r²SCAN+rVV10 in VASP. The learned potential PET-MAD ranked its faces and endings, and with D3 chose the arrangement, and but for magnetic metals and some other magnets set the film's thinning and inner displacements and each slab's far face, which DFT holds as they are. r²SCAN+rVV10 in our DFT code (PAW, 480 eV, dipole correction) relaxed up to 6 Å on each side of the interface, and the same atoms of each slab alone, for up to three pairs of endings. The values are those of the pair with the highest work of separation less the cost of its two cuts, which is the potential's less what the bare slabs gain in DFT. Band edges are those of the unstrained bulk crystals in HSE06, plus any spin–orbit shift, lined up by the atoms' potentials in each slab's middle, and followed to the interface along any field there. The spin–orbit shifts of TlCl are HSE06's own, on that build. They're how far the whole zone's edges move, against the mean potential, when the coupling is turned on. The spin–orbit shifts of SrMg₂As₂ are from r²SCAN in VASP.", "check_against_measurements": {"summary": "The valence offsets were compared with published measurements on 103 pairs, whatever face was measured, and the conduction offsets on 40, many of them derived from measured gaps. They were 0.91 and 0.93 eV off (root mean square). Half of the valence offsets were within 0.38 eV, but 19 missed by over 1 eV, and the worst by 3.9 eV. Sorted afterwards, those with a face that is said to be made neutral by a partly filled plane, or with a warning of a field, did no better than predicting no change, and those with a gap of over 6 eV were about 1.2 eV off. The work and the dipole are unchecked. About a fifth of the library was added after this comparison: most of its magnets, ordered alloys and semimetals, every crystal of over 24 atoms, and those with Pr, Nd or a noble gas.", "properties": {"valence offset": {"bar": "missed, with a mean error in a change of 0.92 eV, against a bar of 0.35 and 1.76 for predicting no change", "least_change_taken_as_resolved": "0.95 eV"}, "conduction offset": {"bar": "missed, with a mean error in a change of 0.70 eV, against a bar of 0.35 and 1.42 for predicting no change", "least_change_taken_as_resolved": "0.95 eV"}}}, "warnings": ["Nothing tests how far the two crystals would react in time, or whether this interface could be grown. Other faces, endings or oxygen contents can give very different values."], "caution": "Some of these results are doubtful; see the notes after them.", "substrate": {"formula": "SrMg2As2", "space_group": "P-3m1", "lattice_lengths_A": [4.402, 4.402, 7.389], "face": "(0001)", "cells_in_the_ending": 1, "outer_planes_before_relaxing": "Mg, As at 0.8 Å, Sr at 2.7 Å", "on_the_relaxed_bare_face": "each element's outermost atom lies at a depth of 0.0 Å for Mg, 0.6 Å for As and 2.6 Å for Sr", "hse06_gap_eV": 1.86, "r2scan_rvv10_gap_without_spin_orbit_coupling_eV": 1.7, "spin_orbit_coupling_included": true, "bare_ionisation_energy_eV": 4.18, "bare_electron_affinity_eV": 2.33}, "film": {"formula": "TlCl", "space_group": "Pm-3m", "lattice_lengths_A": [3.796, 3.796, 3.796], "face": "(110)", "cells_in_the_ending": 1, "outer_planes_before_relaxing": "TlCl, TlCl at 2.7 Å", "on_the_relaxed_bare_face": "each element's outermost atom lies at a depth of 0.0 Å for Tl and 0.1 Å for Cl", "note": "The lattice lengths are the unstrained crystal's, and the bare levels the strained film's.", "hse06_gap_eV": 2.22, "r2scan_rvv10_gap_without_spin_orbit_coupling_eV": 2.37, "spin_orbit_coupling_included": true, "bare_ionisation_energy_eV": 6.01, "bare_electron_affinity_eV": 3.79}, "fit": "4 cells of TlCl(110) on 5 of SrMg₂As₂(0001), with [001] along [1-100], in 83.9 Å² and 131 atoms; the film is strained by +2.5% and +0.4% in the plane and −1.2% along its normal", "values": {"valence_offset_eV": -1.98, "conduction_offset_eV": -1.61, "work_of_separation_J_per_m2": 0.7, "shortest_distance_across_A": 2.46, "interface_dipole_eV": -0.15, "alignment": "staggered (type II), with the lower conduction edge in TlCl and the higher valence edge in SrMg₂As₂"}, "standard_errors": {}, "definitions": {"valence_offset_eV": "The film's valence edge less the substrate's.", "conduction_offset_eV": "The film's conduction edge less the substrate's.", "work_of_separation_J_per_m2": "The energy to part the interface into two relaxed slabs, with the film still strained.", "shortest_distance_across_A": "The shortest distance between an atom of the substrate and one of the film.", "interface_dipole_eV": "How far joining raises the film's levels against the substrate's, from where a common vacuum level puts them."}, "search": ["the learned potential PET-MAD, with D3's dispersion, relaxed 32 placings, and has a work of separation of 0.75 J/m² for this one", "SrMg₂As₂ ends, before relaxing and in one cell of its face, in Mg, As at 0.8 Å, Sr at 2.7 Å", "TlCl ends, before relaxing and in one cell of its face, in TlCl, TlCl at 2.7 Å"], "other_endings": [], "bonding": "shortest distance across 2.46 Å (Cl–Mg, the film's atom first); contacts within 1.17 times their covalent radii and 0.7 Å of both atoms' shortest: Cl–Mg 4.8 per nm² at 2.46–2.57 Å, Tl–As 1.2 per nm² at 3.08 Å", "structure": {"cell_A": [[0.0, 7.624, 0.0], [-11.005, -3.812, 0.0], [0.0, 0.0, 51.84]], "symbols": "Mg As Sr As Mg Mg As Sr As Mg Mg As Sr As Mg Mg As Sr As Mg Mg As Sr As Mg Mg As Sr As Mg Mg As Sr As Mg Mg As Sr As Mg Mg As Sr As Mg Mg As Sr As Mg Mg As Sr As Mg Mg As Sr As Mg Mg As Sr As Mg Mg As Sr As Mg Mg As Sr As Mg Tl Cl Tl Cl Tl Cl Tl Cl Tl Cl Tl Cl Tl Cl Tl Cl Tl Cl Tl Cl Tl Cl Tl Cl Tl Cl Tl Cl Tl Cl Tl Cl Tl Cl Tl Cl Tl Cl Tl Cl Tl Cl Tl Cl Tl Cl Tl Cl Tl Cl Tl Cl Tl Cl Tl Cl", "substrate_atoms": 75, "positions_from_the_learned_potential_A": [[-6.61, 1.27, 6.6], [-8.81, 2.54, 7.19], [-8.8, 0.0, 9.2], [-6.6, 1.27, 11.12], [-8.8, 2.54, 11.92], [-6.6, 1.27, 13.82], [-8.8, 2.54, 14.63], [-8.8, -0.0, 16.57], [-6.6, 1.27, 18.51], [-8.8, 2.54, 19.31], [-6.6, 1.27, 21.21], [-8.8, 2.55, 22.01], [-8.8, -0.07, 23.89], [-6.66, 1.23, 25.67], [-8.81, 2.49, 26.29], [-2.21, 1.27, 6.6], [-4.4, 2.54, 7.19], [-4.4, 0.0, 9.2], [-2.2, 1.27, 11.12], [-4.4, 2.54, 11.92], [-2.2, 1.27, 13.82], [-4.4, 2.54, 14.63], [-4.4, -0.0, 16.57], [-2.2, 1.27, 18.51], [-4.4, 2.54, 19.31], [-2.2, 1.27, 21.21], [-4.4, 2.54, 22.01], [-4.37, -0.01, 23.99], [-2.31, 1.3, 26.03], [-4.7, 2.58, 26.71], [-4.41, 5.09, 6.6], [-6.61, -1.27, 7.19], [-6.6, 3.82, 9.2], [-4.4, 5.08, 11.12], [-6.6, -1.27, 11.92], [-4.4, 5.08, 13.82], [-6.6, -1.27, 14.63], [-6.6, 3.81, 16.57], [-4.4, 5.08, 18.51], [-6.6, -1.27, 19.31], [-4.4, 5.08, 21.21], [-6.59, -1.28, 22.0], [-6.57, 3.85, 23.93], [-4.29, 5.12, 26.03], [-6.5, -1.2, 26.72], [-8.81, -2.54, 6.6], [-0.0, 2.54, 7.19], [-11.0, -3.81, 9.2], [-8.8, -2.54, 11.12], [-0.0, 2.54, 11.92], [-8.8, -2.54, 13.82], [-0.0, 2.54, 14.63], [0.0, 0.0, 16.57], [-8.8, -2.54, 18.51], [-0.0, 2.54, 19.31], [-8.8, -2.54, 21.21], [-0.01, 2.53, 22.0], [-0.04, 0.04, 23.93], [-8.8, -2.53, 26.03], [-0.1, 2.61, 26.72], [-0.0, 5.09, 6.6], [-2.2, 6.36, 7.19], [-2.2, 3.82, 9.2], [-0.0, 5.08, 11.12], [-2.2, 6.35, 11.92], [-0.0, 5.08, 13.82], [-2.2, 6.35, 14.63], [-2.2, 3.81, 16.57], [-0.0, 5.08, 18.51], [-2.2, 6.35, 19.31], [-0.0, 5.08, 21.21], [-2.21, 6.35, 22.01], [-2.23, 3.81, 23.99], [-10.95, 1.22, 25.67], [-1.9, 6.39, 26.71], [-8.8, 0.93, 45.24], [-6.07, -0.96, 45.18], [-6.05, 0.95, 42.62], [-8.8, -0.96, 42.69], [-8.81, 0.95, 39.89], [-6.05, -0.96, 39.89], [-6.05, 0.95, 37.24], [-8.81, -0.96, 37.24], [-8.81, 0.95, 34.58], [-6.05, -0.96, 34.58], [-5.9, 0.97, 31.91], [-8.8, -0.91, 31.82], [-8.8, 0.96, 29.35], [-6.31, -0.98, 29.15], [-3.29, 0.93, 45.24], [-0.57, 6.67, 45.18], [-0.55, 0.95, 42.62], [-3.3, -0.96, 42.69], [-3.3, 0.95, 39.89], [-0.55, 6.67, 39.89], [-0.55, 0.95, 37.24], [-3.3, -0.96, 37.24], [-3.3, 0.95, 34.58], [-0.55, 6.67, 34.58], [-0.49, 0.93, 32.0], [-3.33, -0.92, 31.95], [-2.9, 1.11, 29.21], [-0.81, 6.57, 29.01], [-8.8, -2.88, 45.24], [-6.07, 2.86, 45.18], [-6.05, 4.76, 42.62], [-8.8, 2.86, 42.69], [-8.81, -2.87, 39.89], [-6.05, 2.85, 39.89], [-6.05, 4.76, 37.24], [-8.81, 2.85, 37.24], [-8.81, -2.87, 34.58], [-6.05, 2.85, 34.58], [-6.12, 4.76, 32.0], [-8.8, 2.78, 31.91], [-8.8, -2.98, 29.12], [-5.79, 2.75, 29.01], [-3.29, 4.75, 45.24], [-0.57, 2.86, 45.18], [-0.55, 4.76, 42.62], [-3.3, 2.86, 42.69], [-3.3, 4.76, 39.89], [-0.55, 2.85, 39.89], [-0.55, 4.76, 37.24], [-3.3, 2.85, 37.24], [-3.3, 4.76, 34.58], [-0.55, 2.85, 34.58], [-0.69, 4.77, 31.91], [-3.27, 2.89, 31.95], [-3.7, 4.92, 29.22], [-0.28, 2.83, 29.15]], "relaxed_positions_A": [[-6.61, 1.27, 6.6], [-8.81, 2.54, 7.19], [-8.8, 0.0, 9.2], [-6.6, 1.27, 11.12], [-8.8, 2.54, 11.92], [-6.6, 1.27, 13.82], [-8.8, 2.54, 14.63], [-8.8, 0.0, 16.57], [-6.6, 1.27, 18.51], [-8.8, 2.54, 19.31], [-6.6, 1.27, 21.21], [-8.8, 2.55, 22.02], [-8.8, -0.06, 23.9], [-6.66, 1.23, 25.72], [-8.8, 2.49, 26.34], [-2.21, 1.27, 6.6], [-4.4, 2.54, 7.19], [-4.4, 0.0, 9.2], [-2.2, 1.27, 11.12], [-4.4, 2.54, 11.92], [-2.2, 1.27, 13.82], [-4.4, 2.54, 14.63], [-4.4, 0.0, 16.57], [-2.2, 1.27, 18.51], [-4.4, 2.54, 19.31], [-2.2, 1.27, 21.21], [-4.4, 2.54, 22.02], [-4.38, -0.0, 24.0], [-2.31, 1.32, 26.07], [-4.69, 2.57, 26.73], [-4.41, 5.09, 6.6], [-6.61, -1.27, 7.19], [-6.6, 3.82, 9.2], [-4.4, 5.08, 11.12], [-6.6, -1.27, 11.92], [-4.4, 5.08, 13.82], [-6.6, -1.27, 14.63], [-6.6, 3.81, 16.57], [-4.4, 5.08, 18.51], [-6.6, -1.27, 19.31], [-4.4, 5.08, 21.21], [-6.59, -1.28, 22.01], [-6.57, 3.84, 23.94], [-4.29, 5.13, 26.07], [-6.51, -1.2, 26.74], [-8.81, -2.54, 6.6], [-0.0, 2.54, 7.19], [-11.0, -3.81, 9.2], [-8.8, -2.54, 11.12], [0.0, 2.54, 11.92], [-8.8, -2.54, 13.82], [0.0, 2.54, 14.63], [0.0, 0.0, 16.57], [-8.8, -2.54, 18.51], [0.0, 2.54, 19.31], [-8.8, -2.54, 21.21], [-0.01, 2.53, 22.01], [-0.04, 0.03, 23.94], [-8.8, -2.52, 26.07], [-0.09, 2.61, 26.74], [-0.0, 5.09, 6.6], [-2.2, 6.36, 7.19], [-2.2, 3.82, 9.2], [0.0, 5.08, 11.12], [-2.2, 6.35, 11.92], [0.0, 5.08, 13.82], [-2.2, 6.35, 14.63], [-2.2, 3.81, 16.57], [0.0, 5.08, 18.51], [-2.2, 6.35, 19.31], [0.0, 5.08, 21.21], [-2.21, 6.35, 22.02], [-2.22, 3.81, 24.0], [-10.95, 1.23, 25.72], [-1.91, 6.39, 26.73], [-8.79, 0.92, 45.19], [-6.07, -0.97, 45.14], [-6.05, 0.93, 42.58], [-8.8, -0.97, 42.64], [-8.8, 0.94, 39.85], [-6.05, -0.97, 39.85], [-6.05, 0.94, 37.19], [-8.8, -0.97, 37.19], [-8.8, 0.94, 34.54], [-6.05, -0.97, 34.54], [-5.87, 0.98, 31.88], [-8.8, -0.93, 31.86], [-8.8, 0.97, 29.36], [-6.34, -0.99, 29.18], [-3.29, 0.92, 45.19], [-0.57, 6.66, 45.14], [-0.55, 0.93, 42.58], [-3.3, -0.97, 42.64], [-3.3, 0.94, 39.85], [-0.55, 6.65, 39.85], [-0.55, 0.94, 37.19], [-3.3, -0.97, 37.19], [-3.3, 0.94, 34.54], [-0.55, 6.65, 34.54], [-0.46, 0.93, 31.96], [-3.35, -0.93, 31.98], [-2.89, 1.1, 29.2], [-0.82, 6.56, 29.05], [-8.79, -2.89, 45.19], [-6.07, 2.85, 45.14], [-6.05, 4.75, 42.58], [-8.8, 2.84, 42.64], [-8.8, -2.88, 39.85], [-6.05, 2.84, 39.85], [-6.05, 4.75, 37.19], [-8.8, 2.84, 37.19], [-8.8, -2.88, 34.54], [-6.05, 2.84, 34.54], [-6.14, 4.75, 31.96], [-8.8, 2.76, 31.94], [-8.8, -3.01, 29.11], [-5.78, 2.75, 29.05], [-3.29, 4.74, 45.19], [-0.57, 2.85, 45.14], [-0.55, 4.75, 42.58], [-3.3, 2.84, 42.64], [-3.3, 4.75, 39.85], [-0.55, 2.84, 39.85], [-0.55, 4.75, 37.19], [-3.3, 2.84, 37.19], [-3.3, 4.75, 34.54], [-0.55, 2.84, 34.54], [-0.73, 4.79, 31.88], [-3.25, 2.88, 31.98], [-3.71, 4.91, 29.2], [-0.26, 2.82, 29.18]], "largest_force_eV_per_A": 0.056}, "notes_on_the_results": {"warnings": ["The comparison with measurements had no search of the whole zone, and took every spin–orbit shift from r²SCAN, so it doesn't test how the edges of TlCl are found here."]}, "run_times": ["structure search with the learned potential PET-MAD and D3 (131 atoms): 166 s on 16 vCPUs (AMD EPYC).", "r²SCAN+rVV10 potentials and edges of a bulk crystal in our DFT code, 2 runs (2 to 5 atoms): 4 to 5 s each on 16 vCPUs (AMD EPYC).", "HSE06 band edges of a bulk crystal in our DFT code, 2 runs (2 to 5 atoms): 4 to 12 s each on 16 vCPUs (AMD EPYC).", "r²SCAN+rVV10 relaxation of a slab in our DFT code, 3 runs (56 to 131 atoms): 34 to 233 s each on 16 vCPUs (AMD EPYC).", "r²SCAN+rVV10 single point of a slab in our DFT code, 3 runs (56 to 131 atoms): 30 to 344 s each on 16 vCPUs (AMD EPYC, Intel Xeon).", "HSE06 band edges of SrMg₂As₂, at listed points and over the zone, in our DFT code (5 atoms): 10 s on 16 vCPUs (AMD EPYC).", "HSE06 band edges of TlCl, at listed points and over the zone, in our DFT code (2 atoms): 6 s on 16 vCPUs (AMD EPYC).", "HSE06 band edges of TlCl over the zone, without and with spin–orbit coupling, each started from r²SCAN, in our DFT code (2 atoms): 19 s on 16 vCPUs (Intel Xeon)."]}